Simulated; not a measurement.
{"formula": "PdCl3", "space_group": "C2/c", "property": "Bader charges", "method": {"name": "r²SCAN, with Bader's analysis of the density", "program": "our DFT code", "known_error": "In our tests on over 100 crystals, our DFT code's and VASP's mean charges of an element differed by 0.01 e in the median, and by about 0.3 e at most, in perchlorates, where our DFT code's match a calculation with all the electrons."}, "notes": ["Sites are numbered by element in the order of the structure's list, and are given only where an element's atoms differ by 0.05 e or more.", "A Bader charge is not an oxidation state: in a salt it's usually smaller, and in an alloy it also counts how the atoms share the space.", "Our own script averages the atoms' charges, and gives any maximum of the density on a bond between two like atoms of a non-metal or metalloid to those atoms."], "caution": "The crystal's structure or ground state is in some doubt; see the notes after the results.", "values": {"mean_charges_e": {"Pd": 0.91, "Cl": -0.3}, "charges_of_unlike_sites_e": {"Pd1": 0.86, "Pd2": 0.97, "Cl1": -0.3, "Cl2": -0.36, "Cl3": -0.26}, "mean_basin_volumes_Å3": {"Pd": 13.9, "Cl": 26.2}}, "structure": {"cell": {"a": 6.195, "b": 10.49, "c": 11.597, "beta": 100.83}, "sites": [["Pd", "4c", 0.25, 0.25, 0], ["Pd", "4e", 0, 0.5854, 0.25], ["Cl", "8f", 0.097, 0.2504, 0.6188], ["Cl", "8f", 0.124, 0.4283, 0.1369], ["Cl", "8f", 0.1561, 0.0924, 0.1237]], "relaxed_in": "r²SCAN", "starting_structure": "a guess, made by putting other elements into another crystal's structure, and relaxing or resizing it with learned potentials"}, "ground_state": {"method": "r²SCAN", "program": "our DFT code", "energy_above_hull_meV_per_atom": 0, "magnetic_order": "none"}, "notes_on_the_results": {"notes": ["The remaining notes are on the crystal's structure and ground state.", "In our tests on compounds of Rh, Ir, Pd, Pt or Au with oxygen or a halogen, so narrow a gap in r²SCAN was typically 45 to 65% narrower than HSE06's, which may itself be too wide."]}, "run_times": {"this_property": ["Our DFT code, r²SCAN single point with Bader charges (16 atoms, 108 k-points): 17 s on 16 vCPUs (Intel Xeon)."]}}